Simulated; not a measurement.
{"formula": "Ti3Cu4Si6", "space_group": "I4/mmm", "property": "Bader charges", "method": {"name": "r²SCAN, with Bader's analysis of the density", "program": "our DFT code", "known_error": "In our tests on over 100 crystals, our DFT code's and VASP's mean charges of an element differed by 0.01 e in the median, and by about 0.3 e at most, in perchlorates, where our DFT code's match a calculation with all the electrons."}, "notes": ["Sites are numbered by element in the order of the structure's list, and are given only where an element's atoms differ by 0.05 e or more.", "A Bader charge is not an oxidation state: in a salt it's usually smaller, and in an alloy it also counts how the atoms share the space.", "Our own script averages the atoms' charges, and gives any maximum of the density on a bond between two like atoms of a non-metal or metalloid to those atoms.", "Electrons between the atoms, as in an electride, count as an atom's unless the density has a maximum there."], "values": {"mean_charges_e": {"Ti": 1.33, "Cu": -0.27, "Si": -0.49}, "charges_of_unlike_sites_e": {"Ti1": 1.4, "Ti2": 1.29, "Si1": -0.48, "Si2": -0.56, "Si3": -0.42}, "mean_basin_volumes_Å3": {"Ti": 10.2, "Cu": 12.2, "Si": 15.9}}, "structure": {"cell": {"a": 3.581, "c": 27.262}, "sites": [["Ti", "2a", 0, 0, 0], ["Ti", "4e", 0, 0, 0.3222], ["Cu", "8g", 0, 0.5, 0.0947], ["Si", "4d", 0, 0.5, 0.25], ["Si", "4e", 0, 0, 0.1544], ["Si", "4e", 0, 0, 0.4587]], "relaxed_in": "r²SCAN", "starting_structure": "a guess, made by putting other elements into another crystal's structure, and relaxing or resizing it with learned potentials"}, "ground_state": {"method": "r²SCAN", "program": "our DFT code", "energy_above_hull_meV_per_atom": 11, "magnetic_order": "none"}, "run_times": {"this_property": ["Our DFT code, r²SCAN single point with Bader charges (13 atoms, 512 k-points): 45 s on 4 vCPUs (AMD EPYC)."]}}